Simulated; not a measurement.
{"formula": "AlB12C2", "space_group": "Cm", "property": "orbital make-up of the electronic states", "method": {"name": "r²SCAN, with Löwdin's projections of the states", "program": "our DFT code", "known_error": "In our tests on 61 crystals, our DFT code and VASP agreed within 0.05 eV on a centre and 1 point on a share nine times in ten, but another choice of orbitals often changes a share by 10 to 60% of itself, and typically moves a centre by 0.1 eV, or by 0.3 for an early metal's d and 0.7 for a metal's p."}, "notes": ["Our DFT code projects the states on free atoms' orbitals, made orthogonal by Löwdin's method, and our own script averages over energy, so counts and shares are approximate.", "A shell's centre is the mean energy of the middle 80% of its filled states, over all its element's atoms, and its marks are the means around their 10% and 90% points. Its count includes its share of the bonds, so a formally empty shell has one too.", "Energies are from the valence-band top, and states are counted down to −17 eV. A shell may have gaps between its marks, so its centre is a mean and needn't be a level. Weight in a distant band can pull a mark far out, and the centre too.", "The shares of the highest filled and the lowest empty state are means over any states that are degenerate with them. Those within 0.3 eV can differ, since a flatter band nearby can outweigh that state.", "The rest of the states lies in shells that aren't named, such as most elements' outer s, or in no orbital, as between the atoms.", "The remaining notes are on the crystal's structure and ground state.", "r²SCAN can choose the wrong magnetic order, or give one to a crystal that really has none."], "caution": "The crystal's structure or ground state is in some doubt; see the notes after the results.", "values": {"filled_shells": {"Al 3p": {"electrons_per_atom": 1.2, "centre_eV": null, "lower_mark_eV": null, "upper_mark_eV": -1.8}, "B 2p": {"electrons_per_atom": 2.4, "centre_eV": null, "lower_mark_eV": null, "upper_mark_eV": -2.0}, "C 2p": {"electrons_per_atom": 3.4, "centre_eV": -4.3, "lower_mark_eV": -8.8, "upper_mark_eV": -0.9}}, "shares_within_0.3_eV_of_the_valence_band_top_percent": {"C 2p": 51, "B 2p": 38, "Al 3p": 4, "the rest": 7}, "shares_within_0.3_eV_of_the_conduction_band_bottom_percent": {"C 2p": 57, "B 2p": 32, "Al 3p": 3, "the rest": 8}, "shares_of_the_highest_filled_state_percent": {"C 2p": 51, "B 2p": 40, "Al 3p": 4, "the rest": 5}, "shares_of_the_lowest_empty_state_percent": {"C 2p": 53, "B 2p": 35, "Al 3p": 3, "the rest": 9}}, "structure": {"cell": {"a": 9.069, "b": 5.619, "c": 5.238, "beta": 120.59}, "sites": [["Al", "2a", 0, 0, 0], ["B", "2a", 0.2217, 0, 0.9607], ["B", "2a", 0.4064, 0, 0.6266], ["B", "2a", 0.4152, 0, 0.9626], ["B", "2a", 0.6026, 0, 0.6141], ["B", "4b", 0.0729, 0.3374, 0.2889], ["B", "4b", 0.2487, 0.1628, 0.3082], ["B", "4b", 0.3444, 0.2561, 0.0981], ["B", "4b", 0.47, 0.2593, 0.4977], ["C", "2a", 0.0351, 0, 0.6713], ["C", "2a", 0.7712, 0, 0.9207]], "relaxed_in": "r²SCAN", "starting_structure": "a guess, made by putting other elements into another crystal's structure, and relaxing or resizing it with learned potentials"}, "ground_state": {"method": "r²SCAN", "program": "our DFT code", "energy_above_hull_meV_per_atom": 0, "magnetic_order": "antiferromagnetic"}, "notes_on_the_results": {"notes": ["Part of Al 3p lies far down, among the s bands, which pull its lower mark down to −14.9 eV, and can pull its centre too, which comes out at −8.60 eV, so neither is given as a value.", "Part of B 2p lies far down, among the s bands, which pull its lower mark down to −12.4 eV, and can pull its centre too, which comes out at −5.79 eV, so neither is given as a value.", "The remaining notes are on the crystal's structure and ground state.", "In r²SCAN, a gap as narrow as this crystal's is often half the real one, or less."]}, "run_times": {"this_property": ["Our DFT code, r²SCAN single point with density of states (30 atoms, 6×6×6 k-mesh, 12×12×12 k-mesh for the density of states, spin-polarised): 4.0 min on 16 vCPUs (AMD EPYC)."]}}